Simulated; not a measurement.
{"reaction": "Ru(tmm)(CO)2 + CH3OH → RuH(CH3O)(tmm)(CO)2", "what": "Oxidative addition in the gas: the metal inserts into the O–H bond of CH3OH.", "abbreviations": {"tmm": "trimethylenemethane, C4H6"}, "about": "One reaction of two uncharged molecules in the gas. The first is a precursor for atomic layer or chemical vapour deposition, a fragment of one or the product of its earlier exchanges, and the other a co-reactant, etchant, by-product or radical that it may meet. Such reactions run where doses overlap, and are only analogues of those on a surface. The reaction was listed by rule, so the same pair may react faster in another way, and its molecules may never have been made. Each is taken as a monomer, though some, such as BH3 and many of Al's, dimerise. Formulas show which atoms are joined, and no multiple bonds.", "method": {"program": "PySCF 2.15.1, in Gaussian basis sets with density fitting. Elements beyond Kr have scalar-relativistic core potentials, and lighter ones no relativity.", "search": "The learned potential OrbMol-v2 searched each molecule's shapes, conformers and spins. It sought the path from random guesses with the bonds half made, and by drawing the free molecules together, and followed each saddle down on both sides. Isomers of one complex are taken to interconvert freely.", "structures": "The lowest few forms of each molecule and the lowest path's saddles were relaxed in ωB97X-D3(BJ), in def2-TZVP with def2-SVP on C and H. So were that path's intermediates, and the reactants' complex and the deepest one where the potential binds them by over 34 kJ/mol, in one whole spin. That functional also gave the harmonic vibrations (by finite differences), the dipoles, the Mayer bond orders and the Hirshfeld charges, whose free atoms are spherical, spin-restricted Hartree–Fock ones.", "energies": "Single points on those structures in def2-TZVPD, with no counterpoise correction. ωB97M-V is the main method, and each molecule has the spin that is lowest in it. Open shells are unrestricted, and so is a singlet saddle, pair's complex or molecule with a partly filled d shell, where ωB97X-D3(BJ) finds that lower. Those states were tested for stability only in that functional, from which the others start. The d⁰ molecules of Cr, Ru and Os were tested too, unless a doubt says otherwise, but are taken as open shells only where all four functionals prefer that by 8 kJ/mol or more, since exact exchange favours it. Other singlet molecules are restricted and untested. r²SCAN has no exact exchange, and usually puts barriers too low. Spin–orbit coupling is left out, but for the levels of free O, OH and halogen atoms, which are from separate first-order PBE0 runs in our DFT code.", "thermal_terms": "Ideal gases at 1 bar, of rigid rotors with unscaled harmonic vibrations, each in one conformer. The entropy of modes under about 100 cm⁻¹ is damped by Grimme's formula. All the methods share these terms.", "rates": "Transition-state theory from the free reactants over each saddle, with Eckart's tunnelling. That is in series with their meeting, as hard spheres 5 Å across, and with the products' parting, by detailed balance with such a meeting (or for a single product, with its falling apart at kT/h). They're forward rates, in the limit of high pressure, with any complex in a steady state. An error of 10 kJ/mol changes one eightfold at 300 °C. The shared entropies' error can be tenfold too, and isn't in the spread."}, "known_errors": ["Against measurements on small molecules, ωB97M-V missed three of our five marks. Its reaction enthalpies are off by 7 kJ/mol on average (8%) in 27 cases with no transition metal, which passed, and by 20 (24%) in 14 with one, which missed. Its 16 rates of abstraction are off threefold on average, which passed. Its 12 other rates are off twentyfold, and their changes between like cases by 106%, which missed. The worst are its only two of transition metals: Ti(NMe2)4 with NH3 is ten million times too slow, for no known reason, and Fe(CO)4 with H2, which changes spin, 20,000 times too fast. Its 20 activation energies are off by 7 kJ/mol (42%), which missed. In that order CCSD(T), which lacks that Ti case, is off by 6%, 16%, elevenfold, eightfold and 21%. Four more cases have no calculated rate. Nearly all the rates are of silanes and germanes, and none is of Mo, W, Ru, Rh or Ir, nor of an exchange between centres, a silylation, an addition to an oxo or a transfer of O.", "In 47 random cases with a rate, most of them small, a separate search from other random starts gave one over ten times higher in 1 (2%), by 300,000 times, and over ten times lower in 2.", "DFT refines only the potential's lowest saddle for a stage, unless that fails. "], "molecules": {"Ru(tmm)(CO)2": {"spin": "singlet", "charges_e": ["Ru +0.34"], "dipole_D": 1.52, "symmetry_number": 1}, "CH3OH": {"spin": "singlet", "reacting_bonds": ["O–H 0.96 Å, order 0.98"], "charges_e": ["O -0.26"], "dipole_D": 1.78, "symmetry_number": 1}, "RuH(CH3O)(tmm)(CO)2": {"spin": "singlet", "reacting_bonds": ["Ru–O 2.03 Å, order 0.70", "Ru–H 1.66 Å, order 0.54"], "charges_e": ["Ru +0.42"], "dipole_D": 2.64, "symmetry_number": 1}}, "the_parted_bond_in_the_product": "O–H 2.36 Å, order 0.04", "reaction_enthalpy_at_298_K_kJ_mol": {"ωB97M-V": 79.3, "PW6B95-D3(BJ)": 81.2, "PBE0-D3(BJ)": 70.5, "r²SCAN-D4": 44.2, "range": "37.0 kJ/mol, 54% of their mean size", "signs": "agree"}, "of_which_zero_point_kJ_mol": -3.1, "reaction_entropy_at_298_K_J_mol_K": -173.0, "ωB97M-V_reaction_free_energy_at_1_bar_kJ_mol": {"100 °C": 144.1, "200 °C": 161.5, "300 °C": 178.7, "400 °C": 195.7}, "paths": [{"whole_spin": "singlet", "tries": 240, "path": "The lowest found. A lower one may exist.", "stages": [{"saddle_between": "the reactants' complex and the product, by descents on the potential, whose saddle is like this one", "imaginary_mode_cm-1": "835i", "enthalpy_over_the_free_reactants_at_298_K_kJ_mol": {"ωB97M-V": 94.0, "PW6B95-D3(BJ)": 99.9, "PBE0-D3(BJ)": 89.3, "r²SCAN-D4": 64.5, "range": "35.4 kJ/mol, 41% of their mean size", "signs": "agree"}, "of_which_zero_point_kJ_mol": -7.3, "entropy_at_298_K_J_mol_K": -172.1, "parting": ["O–H 1.67 Å, order 0.17"], "forming": ["Ru–O 2.10 Å, order 0.58", "Ru–H 1.59 Å, order 0.60"], "other_bonds_between_the_two": ["C–H 1.88 Å, order 0.17"], "charge_on_the_first_reactants_atoms_e": 0.22, "structure_Å": "Ru 0.00 0.00 0.00; C -0.18 -0.81 -2.02; H -1.16 -1.25 -2.26; H 0.68 -1.38 -2.38; C -0.08 0.63 -1.97; C -1.20 1.26 -1.33; H -1.13 2.31 -1.05; H -2.20 0.90 -1.57; C 1.21 1.05 -1.51; H 1.36 2.08 -1.19; H 2.09 0.51 -1.88; C 1.43 -1.07 0.73; O 2.28 -1.73 1.10; C -1.38 -1.18 0.52; O -2.22 -1.92 0.78; C 1.38 1.66 2.08; H 2.34 1.55 1.54; H 1.41 2.61 2.64; H 1.32 0.84 2.83; O 0.27 1.69 1.22; H -0.76 0.39 1.34"}], "lowest_complexes_found": [{"what": "the reactants' complex", "enthalpy_over_the_free_reactants_at_298_K_kJ_mol": {"ωB97M-V": -80.0, "PW6B95-D3(BJ)": -69.2, "PBE0-D3(BJ)": -72.9, "r²SCAN-D4": -78.9, "range": "10.8 kJ/mol, 14% of their mean size", "signs": "agree"}, "entropy_at_298_K_J_mol_K": -159.1, "parting": ["O–H 0.96 Å, order 0.95"], "forming": ["Ru–O 2.25 Å, order 0.23", "Ru–H 2.66 Å, order 0.02"], "charge_on_the_first_reactants_atoms_e": -0.17}]}], "rates": {"°C": [100, 200, 300, 400], "log10_rate_constant_cm3_per_molecule_and_s": {"ωB97M-V": [-28.4, -25.5, -23.6, -22.2], "PW6B95-D3(BJ)": [-29.2, -26.2, -24.1, -22.7], "PBE0-D3(BJ)": [-27.7, -25.0, -23.2, -21.8], "r²SCAN-D4": [-24.3, -22.3, -20.9, -19.9], "range": [4.9, 3.9, 3.2, 2.8]}, "ωB97M-V_log10_chance_per_collision": [-19.0, -16.2, -14.3, -13.0], "ωB97M-V_limited_at_300_°C_by": "a saddle", "ωB97M-V_tunnelling_factor_at_the_highest_saddle": [1.5, 1.3, 1.2, 1.1]}, "doubts": ["A single product has to lose its energy in collisions, so at a reactor's low pressure the rate can be far lower, or the product may fall apart in another way.", "Some of these results are doubtful; see the notes after them."], "notes_on_the_results": {"doubts": ["In ωB97X-D3(BJ) RuH(CH3O)(tmm)(CO)2 has a singlet form at least 159 kJ/mol lower, in which a new C–H bond has formed and a ligand has left the Ru, so it may not last."]}, "run_times": ["search over shapes, conformers and spins, with the learned potential OrbMol-v2, 3 runs (6 to 21 atoms): 12 to 218 s each on 4 vCPUs (AMD EPYC).", "ωB97X-D3(BJ) relaxations and vibrations, and single points in four functionals, in PySCF, 2 runs (15 to 21 atoms): 1,134 to 6,030 s each on 8 vCPUs (AMD EPYC, Intel Xeon).", "ωB97X-D3(BJ) relaxations and vibrations, and single points in four functionals, in PySCF (6 atoms): 31 s on 4 vCPUs (AMD EPYC).", "search for a reaction's path, with the learned potential OrbMol-v2, 3 runs (21 atoms): 396 to 672 s each on 16 vCPUs (AMD EPYC, Intel Xeon).", "ωB97X-D3(BJ) saddle search and vibrations, and single points in four functionals, in PySCF (21 atoms): 1,820 s on 8 vCPUs (Intel Xeon).", "ωB97X-D3(BJ) relaxation of a complex, its vibrations, and single points in four functionals, in PySCF (21 atoms): 3,008 s on 8 vCPUs (AMD EPYC)."]}